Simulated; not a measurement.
{"formula": "MnB12H12", "space_group": "C2/m", "property": "refractive index and optical absorption", "method": {"name": "r²SCAN+rVV10 by independent particles, moved to HSE06's gap, without excitons, local fields, phonons or spin–orbit coupling", "program": "dft", "known_error": "We have no test on magnets, and in our tests on 54 other crystals with direct gaps over 1.2 eV, it missed the refractive index measured below the gap by 3% on average."}, "notes": ["In a magnet one shift for all transitions is crude, and those within an ion's own shell, which colour many such crystals, are missing. Local fields would lower the index and the absorption most for light polarised perpendicular to its layers. In our tests on four layered semiconductors, that index less the one within the layers was 0.2 to 0.6 too high, so a large birefringence may be half the real one, and a small one many times too small or of the wrong sign.", "The onsets share the error of HSE06's gap. In our tests on 44 magnetic insulators of 3d metals, HSE06 missed the measured gap, mostly an edge of absorption, by 0.7 eV on average, and was usually too wide.", "The remaining notes are on the crystal's structure and ground state.", "Without a U, the gap in r²SCAN+rVV10 of a compound with moments on an open d shell can be several times too narrow.", "r²SCAN+rVV10 can choose the wrong magnetic order, or give one to a crystal that really has none."], "structure": {"cell": {"a": 10.737, "b": 7.074, "c": 11.486, "beta": 101.72}, "sites": [["Mn", "4i", 0.2376, 0, 0.1873], ["B", "4i", 0.0485, 0, 0.7974], ["B", "4i", 0.191, 0, 0.9088], ["B", "4i", 0.1955, 0, 0.6152], ["B", "4i", 0.3396, 0, 0.728], ["B", "8j", 0.0765, 0.1253, 0.6717], ["B", "8j", 0.147, 0.2006, 0.8191], ["B", "8j", 0.1905, 0.375, 0.1462], ["B", "8j", 0.2385, 0.1992, 0.7069], ["H", "4i", 0.0505, 0, 0.1682], ["H", "4i", 0.1816, 0, 0.0116], ["H", "4i", 0.1996, 0, 0.5128], ["H", "4i", 0.4411, 0, 0.7026], ["H", "8j", 0.0034, 0.2164, 0.3898], ["H", "8j", 0.1097, 0.2869, 0.0819], ["H", "8j", 0.1126, 0.3436, 0.8614], ["H", "8j", 0.228, 0.1566, 0.3356]], "relaxed_in": "r²SCAN+rVV10", "starting_structure": "a guess, made by putting other elements into another crystal's structure, and relaxing or resizing it with learned potentials"}, "values": {"refractive_index_at_long_wavelengths": 1.88, "electronic_permittivity": 3.55, "refractive_index_at_589_nm": 1.92, "refractive_index_at_589_nm_by_polarisation": {"at 46° from c": 1.87, "at 35° from a": 1.88, "along b": 1.99}, "birefringence_at_long_wavelengths": 0.103, "birefringence_at_589_nm": 0.116, "abbe_number": 38, "onset_of_direct_absorption_at_1_per_μm_eV": 5.15, "onset_above_band_gap_eV": 0.16, "onset_of_direct_absorption_at_10_per_μm_eV": 5.45, "direct_absorption_at_589_nm_per_μm": 0, "efficiency_of_an_ideal_solar_cell_0.5_μm_thick_by_direct_absorption_percent": 0.0}, "ground_state": {"method": "r²SCAN+rVV10", "program": "dft", "energy_above_hull_meV_per_atom": 0, "magnetic_order": "antiferromagnetic"}, "notes_on_the_results": {"notes": ["Every transition is moved up by 1.45 eV, which makes the least direct gap 4.98 eV, as in HSE06. That is also its band gap.", "The transition across r²SCAN+rVV10's least direct gap is weak: its Kane energy 2|p|²/m is 0.04 eV, as a mean over polarisations. The first transition at that point whose mean Kane energy is 1 eV or more lies 0.68 eV higher.", "Some polarisation reaches 1 per μm at 5.12 eV, and at 5.24 eV all of them do, a spread of 0.12 eV. The first polarisation lies at 10° from b and the last at 29° from c, 77° apart.", "Up to 12 eV, the mean ε₂, smoothed by 0.1 eV, has peaks of 1.8 at 6.4 eV and 7.8 at 9.3 eV.", "The remaining notes are on the crystal's structure and ground state.", "The crystal's relaxation began in space group C2 with 50 atoms in the primitive cell, and ended within 0.03 Å of the higher symmetry of space group C2/m."]}, "run_times": {"this_property": ["HSE06 single point with band energies (100 atoms, 8 k-points, bands at 5 k-points, spin-polarised): 2.1 min on 32 vCPUs (Intel Xeon).", "r²SCAN+rVV10 single point with independent-particle optics (100 atoms, 54 k-points, 367 bands, k·p interpolation between the k-points, spin-polarised): 6.6 min on 16 vCPUs (Intel Xeon).", "r²SCAN+rVV10 single point with independent-particle optics (100 atoms, 54 k-points, 1 k-point for the optics, 163 empty bands, spin-polarised): 2.9 min on 16 vCPUs (Intel Xeon).", "Together these used 3.7 vCPU-hours."]}}